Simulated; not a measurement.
{"series": "Grain boundaries in IrAl (CsCl type): the misorientation of the (114) twin, on other planes through [1-10]", "what_changes": "the plane's inclination to (114)", "about": "These values are gathered from the members' own records, and the series may have further members that aren't given here. A pair of members is compared in the methods that have both. The methods disagree on it if two put it in opposite orders, each by more than any stated margin, and it's otherwise too close to tell if one is within that margin. Signs are counted likewise. A percentage is null where the mean size is within the margin. Agreement between methods doesn't show that they're right.", "quantities": [{"quantity": "the boundary's energy, in J/m²", "methods_and_checks": ["DFT at 0 K in the DFT code, on the lowest form that a search with potentials found, but for any that was set aside. r²SCAN relaxed it, and PBEsol and RPBE are single points, scaled to their own bulk volumes. The boundary has the crystal's own composition. The parted faces keep the boundary's repeat, with no larger reconstruction, and may keep part of the boundary. A larger repeat or a further search may find a weaker cut. Our energies of conducting compounds' boundaries have no lab check, as we found no usable measurement."], "members": [{"member": "0.0°, Σ9 (114)[1-10] symmetric tilt boundary", "r²SCAN": 1.361, "PBEsol": 1.325, "RPBE": 1.142}, {"member": "35.3°, Σ9 (111)/(-1-15)[1-10] asymmetric tilt boundary", "r²SCAN": 1.6, "PBEsol": 1.535, "RPBE": 1.33}, {"member": "54.7°, Σ9 (552)/(-1-12)[1-10] asymmetric tilt boundary", "r²SCAN": 1.64, "PBEsol": 1.602, "RPBE": 1.391}, {"member": "90.0°, Σ9 (221)[1-10] symmetric tilt boundary", "r²SCAN": 1.527, "PBEsol": 1.464, "RPBE": 1.288}], "agreement": {"margin": 0.02, "all methods": {"on_each_member's_sign": {"agree": 4, "disagree": 0}, "on_each_pair's_order": {"agree": 6, "disagree": 0}}, "PBEsol against r²SCAN": {"on_each_member's_sign": {"agree": 4, "disagree": 0}, "on_each_pair's_order": {"agree": 6, "disagree": 0}, "mean_difference": -0.0505, "mean_absolute_difference_as_percent_of_the_mean_size": 3.3, "mean_absolute_difference_in_changes_between_members_as_percent_of_their_mean_size": 12.3}, "RPBE against r²SCAN": {"on_each_member's_sign": {"agree": 4, "disagree": 0}, "on_each_pair's_order": {"agree": 6, "disagree": 0}, "mean_difference": -0.244, "mean_absolute_difference_as_percent_of_the_mean_size": 15.9, "mean_absolute_difference_in_changes_between_members_as_percent_of_their_mean_size": 17.9}}}, {"quantity": "the work of separation, in J/m²", "methods_and_checks": ["DFT at 0 K in the DFT code, on the lowest form that a search with potentials found, but for any that was set aside. r²SCAN relaxed it, and PBEsol and RPBE are single points, scaled to their own bulk volumes. The boundary has the crystal's own composition. The parted faces keep the boundary's repeat, with no larger reconstruction, and may keep part of the boundary. A larger repeat or a further search may find a weaker cut. Our energies of conducting compounds' boundaries have no lab check, as we found no usable measurement."], "members": [{"member": "0.0°, Σ9 (114)[1-10] symmetric tilt boundary", "r²SCAN": 4.03, "PBEsol": 4.24, "RPBE": 3.38}, {"member": "35.3°, Σ9 (111)/(-1-15)[1-10] asymmetric tilt boundary", "r²SCAN": 3.44, "PBEsol": 3.67, "RPBE": 2.86}, {"member": "54.7°, Σ9 (552)/(-1-12)[1-10] asymmetric tilt boundary", "r²SCAN": 3.16, "PBEsol": 3.33, "RPBE": 2.57}, {"member": "90.0°, Σ9 (221)[1-10] symmetric tilt boundary", "r²SCAN": 3.36, "PBEsol": 3.56, "RPBE": 2.76}], "agreement": {"margin": 0.04, "all methods": {"on_each_member's_sign": {"agree": 4, "disagree": 0}, "on_each_pair's_order": {"agree": 6, "disagree": 0}}, "PBEsol against r²SCAN": {"on_each_member's_sign": {"agree": 4, "disagree": 0}, "on_each_pair's_order": {"agree": 6, "disagree": 0}, "mean_difference": 0.203, "mean_absolute_difference_as_percent_of_the_mean_size": 5.8, "mean_absolute_difference_in_changes_between_members_as_percent_of_their_mean_size": 7.1}, "RPBE against r²SCAN": {"on_each_member's_sign": {"agree": 4, "disagree": 0}, "on_each_pair's_order": {"agree": 6, "disagree": 0}, "mean_difference": -0.605, "mean_absolute_difference_as_percent_of_the_mean_size": 17.3, "mean_absolute_difference_in_changes_between_members_as_percent_of_their_mean_size": 8.2}}}, {"quantity": "the excess volume, in Å³/Å²", "methods_and_checks": ["DFT at 0 K in the DFT code, on the lowest form that a search with potentials found, but for any that was set aside. r²SCAN relaxed it, and PBEsol and RPBE are single points, scaled to their own bulk volumes. The boundary has the crystal's own composition. The parted faces keep the boundary's repeat, with no larger reconstruction, and may keep part of the boundary. A larger repeat or a further search may find a weaker cut. Our energies of conducting compounds' boundaries have no lab check, as we found no usable measurement."], "members": [{"member": "0.0°, Σ9 (114)[1-10] symmetric tilt boundary", "r²SCAN": 0.48}, {"member": "35.3°, Σ9 (111)/(-1-15)[1-10] asymmetric tilt boundary", "r²SCAN": 0.51}, {"member": "54.7°, Σ9 (552)/(-1-12)[1-10] asymmetric tilt boundary", "r²SCAN": 0.49}, {"member": "90.0°, Σ9 (221)[1-10] symmetric tilt boundary", "r²SCAN": 0.48}]}]}